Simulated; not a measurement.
{"property": "cleavage", "host": "SnO2", "host_structure": "rutile-type", "plane": "(0 0 1)", "series": ["The cleavage of rutile-type SnO2", "The cleavage of rutile-type crystals on (0 0 1)"], "definition": "The work of separation is the energy to part the crystal at a cut, per unit area, and so is the sum of the two new faces' energies. The rigid one moves the two sides apart with no atom relaxed, and the traction is its slope with the opening. The cut is the one with the lowest relaxed work that was found in the plane's own cell, and the lowest work also counts any wider cell that was searched. Griffith's toughness is the stress intensity at which a sharp mode-I crack on this plane releases the lowest work, by anisotropic elasticity in plane strain. It is given as a range over the directions of the crack's front. It leaves out lattice trapping and plastic flow, so a ductile metal's real toughness is far higher. The z axis is the plane's normal, so a slab's upper face is (0 0 1).", "method": "r²SCAN in VASP 6.6.1 (a patched build), on 30 atoms that are 16.0 Å thick, in a cell of 4.76 × 4.76 Å, with about 12.5 Å of vacuum once they're apart. The learned potential PET-MAD ranked 9 cuts of the plane's own cell, and searched the lowest for other forms, in 160 relaxations from shakes and bursts of heat. It searched 2 doubled cells likewise, for reconstructions and stepped cuts, in 1972 more. r²SCAN then relaxed the starts that are listed, and every value and structure here is DFT's. No atom was added or removed, and a reconstruction of a longer period would be missed. Forms in which N or O pairs as in a molecule were left out, where there was any other. Proposed forms in which a layer peels off were left out, since in a metastable crystal they begin another phase. So were clean faces on which the search's heat or hard shakes had put an atom on another element's site, or sunk one metal below another, which takes diffusion. The slab's middle, with 6 of its atoms, was held as in the crystal. The rest was relaxed on 9 k-points, and the energy is on 25 k-points, with Gaussian smearing of 0.07 eV and, where its faces differ, a dipole correction. A relaxation had that only if the slab has a gap and its two vacuum levels differ by over 1 eV. The closed cell has the same points in the plane, and its cut was opened by lengthening its third vector. All values are from plane waves to 600 eV and the PAW datasets Sn_d_GW and O_GW_new. Stresses were corrected for the basis's Pulay stress. Moments, parallel on each face, were tried on the atoms that lose bonds, in the rigid cut and in any low slab with a gap under 0.6 eV. A magnetic state is given if it's over 4 meV lower, so where moments are just setting in, a traction can be too high by a few per cent of the peak. PBEsol and r²SCAN+rVV10 repeated the key energies, and the traction at r²SCAN's peak, as single points on its structures, strained to their own lattices, but for r²SCAN+rVV10, which is on r²SCAN's. HSE06 repeated the relaxed work on the unstrained structures and 16 k-points, with r²SCAN's change to the finer mesh added. The other functionals had the starting moments of r²SCAN's magnetic states, and tried no others. Bader's charges are from critic2. Neighbours are listed out to 2.51 Å, or to 1.22 times the nearest one's distance if that is more, and gaps are those on the k-mesh. There is no spin–orbit coupling, zero-point motion or temperature.", "known_errors": "On the cases calculated so far, the main method missed its check against published measurements, most of them taken from abstracts or at second hand: Griffith's toughness was off by 31% (0.18 MPa√m) at the median of 37 measured planes of brittle crystals, and too low in 25, and the order was right in 92% of the pairs whose measurements differ by over 30%. The plane of lowest toughness was one that is seen to cleave most readily in 36 of 47 crystals. In a sample of planes, a finer k-mesh or a thicker slab moved the work by under 1%, but by 3% where a face reconstructs deeply. Single points in a second code, our DFT code, on the same structures gave most works within 2%, and all within about 4%. With dispersion a slab still attracts its images: twice the vacuum raised such functionals' works by up to 0.013 J/m², which is 3% of a layered crystal's. A harder search of the wider cells was then added wherever a wider form competes, except in metallic elements, but such a plane may have a still lower one. The traction is that of the cut of the lowest rigid work, and on the learned potential another cut's peak is over 10% lower in 4% of planes.", "doubts": ["Some of these results are doubtful; see the notes after them."], "rigid_work_of_separation_J_per_m2": {"r2SCAN": 5.3, "PBEsol": 4.94, "r2SCAN+rVV10": 5.7}, "relaxed_work_of_separation_J_per_m2": {"r2SCAN": 4.3, "PBEsol": 4.0, "r2SCAN+rVV10": 4.71, "HSE06": 4.09}, "relaxed_work_of_separation_in_a_wider_cell_J_per_m2": {"r2SCAN": 4.12, "PBEsol": 3.66, "r2SCAN+rVV10": 4.55, "HSE06": 3.84}, "agreement_on_the_lowest_work": "The methods span 0.89 J/m², or 22% of their mean size.", "peak_traction_GPa": {"r2SCAN": 41.0, "PBEsol": 38.4, "r2SCAN+rVV10": 42.2}, "agreement_on_the_traction": "The methods span 3.8 GPa, or 9% of their mean size.", "opening_at_the_peak_r2SCAN_ang": 0.45, "Griffith_toughness_r2SCAN_MPa_sqrt_m": [1.13, 1.18], "stiffness_along_the_normal_r2SCAN_GPa": 436, "cut": {"bonds_broken_in_the_cell": "4 Sn–O of 2.07 Å", "outermost_atoms": "1 Sn + 2 O on both faces", "gap_between_its_atomic_planes_ang": 1.6, "bonds_broken_per_nm2": 17.6, "rigid_work_per_broken_bond_r2SCAN_eV": 1.88}, "perfect_crystal_r2SCAN": {"space_group": "P4_2/mnm (136)", "conventional_cell_to_which_the_indices_refer": {"a_ang": 4.762, "c_ang": 3.203}, "gap_eV": 1.73, "atoms": [{"element": "Sn", "neighbours_ang": "6 O at 2.065", "bader_charge_e": 2.6}, {"element": "O", "neighbours_ang": "3 Sn at 2.065", "bader_charge_e": -1.3}]}, "rigid_opening_r2SCAN": {"columns": ["opening_ang", "energy_J_per_m2", "traction_GPa", "gap_eV"], "rows": ["0 | 0.0 | -0.03 | 1.73", "0.15 | 0.207 | 25.1 | 1.57", "0.3 | 0.687 | 37.2 | 1.39", "0.45 | 1.283 | 41.0 | 1.2", "0.6 | 1.896 | 40.0 | 1.01", "0.8 | 2.649 | 34.9 | 0.77", "1.05 | 3.419 | 26.7 | 0.53", "1.4 | 4.174 | 16.9 | 0.29", "1.9 | 4.775 | 8.3 | 0.13", "2.6 | 5.121 | 2.8 | 0.1", "3.6 | 5.262 | 0.61 | 0.15", "apart | 5.301 | – | 0.22"]}, "starts_on_the_coarser_mesh_r2SCAN": [{"start": "the rigid cut", "work_J_per_m2": 4.3, "ended": "as the one given"}, {"start": "the rigid cut", "cut": {"bonds_broken_in_the_cell": "3 Sn–O of 2.06 Å, 4 Sn–O of 2.07 Å", "outermost_atoms": "2 O on the upper face and 1 O on the lower", "shape": "the sides interlock by 1.60 Å"}, "work_J_per_m2": 8.61}, {"start": "the rigid cut", "cut": {"bonds_broken_in_the_cell": "3 Sn–O of 2.06 Å, 4 Sn–O of 2.07 Å", "outermost_atoms": "1 O on the upper face and 2 O on the lower", "shape": "the sides interlock by 1.60 Å"}, "work_J_per_m2": 8.62}, {"start": "the potential's lowest", "cut": {"bonds_broken_in_the_cell": "3 Sn–O of 2.06 Å, 4 Sn–O of 2.07 Å", "outermost_atoms": "2 O on the upper face and 1 O on the lower", "shape": "the sides interlock by 1.60 Å"}, "work_J_per_m2": 5.45}, {"start": "the potential's lowest", "cut": {"bonds_broken_in_the_cell": "3 Sn–O of 2.06 Å, 4 Sn–O of 2.07 Å", "outermost_atoms": "2 O on the upper face and 1 O on the lower", "shape": "the sides interlock by 1.60 Å"}, "work_J_per_m2": 5.45}, {"start": "a shake of the best", "work_J_per_m2": 4.3}, {"start": "the potential's lowest", "cells": 2, "cut": "another, which is stepped", "work_J_per_m2": 4.12, "ended": "as the one given"}, {"start": "a shake of the best", "cells": 2, "cut": "another, which is stepped", "work_J_per_m2": 4.12, "ended": "before it had converged"}], "relaxed_slab_r2SCAN": {"slab_gap_eV": 1.15, "ionisation_energy_of_the_highest_filled_level_which_may_be_a_surface_state_eV": 6.62, "outermost_atoms_of_either_face": [{"element": "O", "depth_ang": 0.0, "moved_outwards_ang": 0.11, "moved_sideways_ang": 0.13, "neighbours_ang": "1 Sn at 1.957, 1 Sn at 2.127", "bader_charge_e": -1.17}, {"element": "Sn", "depth_ang": 0.29, "moved_outwards_ang": -0.19, "moved_sideways_ang": 0.0, "neighbours_ang": "2 O at 1.957, 2 O at 2.000", "bader_charge_e": 2.35}, {"element": "Sn", "depth_ang": 1.57, "moved_outwards_ang": 0.13, "moved_sideways_ang": 0.0, "neighbours_ang": "2 O at 2.031, 2 O at 2.127, 2 O at 2.139", "bader_charge_e": 2.58}, {"element": "O", "depth_ang": 1.77, "moved_outwards_ang": -0.06, "moved_sideways_ang": 0.04, "neighbours_ang": "1 Sn at 2.000, 1 Sn at 2.031, 1 Sn at 2.086", "bader_charge_e": -1.3}], "structure": {"cell_ang": [[4.762, 0.0, 0.0], [0.0, 4.762, 0.0], [0.0, 0.0, 26.9]], "atoms_ang": ["Sn 0.000 0.000 6.436", "O -1.368 -1.368 6.144", "O -3.394 -3.394 6.144", "Sn -2.381 -2.381 7.716", "O -0.952 -3.810 7.915", "O -3.810 -0.952 7.915", "Sn 0.000 0.000 9.508", "O -1.458 -1.458 9.411", "O -3.304 -3.304 9.411", "Sn -2.381 -2.381 11.022", "O -0.929 -3.833 11.068", "O -3.833 -0.929 11.068", "Sn 0.000 0.000 12.655", "O -1.457 -1.457 12.655", "O -3.305 -3.305 12.655", "Sn -2.381 -2.381 14.256", "O -0.924 -3.838 14.256", "O -3.838 -0.924 14.256", "Sn 0.000 0.000 15.889", "O -1.452 -1.452 15.843", "O -3.310 -3.310 15.843", "Sn -2.381 -2.381 17.403", "O -0.923 -3.839 17.500", "O -3.839 -0.923 17.500", "Sn 0.000 0.000 19.195", "O -1.429 -1.429 18.997", "O -3.333 -3.333 18.997", "Sn -2.381 -2.381 20.475", "O -1.013 -3.749 20.767", "O -3.749 -1.013 20.767"]}}, "slab_in_the_wider_cell_r2SCAN": {"cell": "6.73 × 6.73 Å", "sort": "a stepped cut, which shares the atoms otherwise between the sides", "slab_gap_eV": 1.85, "ionisation_energy_of_the_highest_filled_level_which_may_be_a_surface_state_eV": 7.03, "outermost_atoms_of_either_face": [{"element": "O", "depth_ang": 0.0, "neighbours_ang": "1 Sn at 1.936, 1 Sn at 2.035", "bader_charge_e": -1.11}, {"element": "Sn", "depth_ang": 0.49, "neighbours_ang": "2 O at 1.936, 2 O at 2.023", "bader_charge_e": 2.32}, {"element": "O", "depth_ang": 1.63, "neighbours_ang": "1 Sn at 1.944, 1 Sn at 2.012", "bader_charge_e": -1.23}, {"element": "O", "depth_ang": 1.74, "neighbours_ang": "1 Sn at 2.023, 1 Sn at 2.102, 1 Sn at 2.158", "bader_charge_e": -1.27}, {"element": "Sn", "depth_ang": 1.77, "neighbours_ang": "1 O at 1.944, 1 O at 2.020, 1 O at 2.035, 1 O at 2.061, 1 O at 2.158", "bader_charge_e": 2.46}], "structure": {"cell_ang": [[4.762, -4.762, 0.0], [4.762, 4.762, 0.0], [0.0, 0.0, 28.5]], "atoms_ang": ["Sn -2.381 -4.762 6.660", "O -0.600 -4.179 6.174", "O -3.882 -1.004 9.517", "Sn 2.392 -2.346 9.411", "O 3.881 -3.757 9.517", "O 0.600 -0.582 6.174", "Sn -0.290 -0.118 7.945", "O -1.765 -1.376 7.807", "O -3.371 -3.527 7.919", "Sn 5.051 0.118 7.945", "O 3.371 -1.235 7.919", "O 1.764 -3.385 7.807", "Sn -2.393 -2.416 9.411", "O -0.811 -3.734 9.433", "O -3.838 -0.924 12.655", "Sn 2.381 -2.381 12.655", "O 3.837 -3.838 12.655", "O 0.810 -1.027 9.433", "Sn 0.005 -0.020 11.072", "O -1.482 -1.450 11.049", "O -3.259 -3.361 11.046", "Sn 4.756 0.021 11.072", "O 3.259 -1.400 11.046", "O 1.481 -3.312 11.049", "Sn -2.381 -2.381 12.655", "O -0.925 -3.838 12.655", "O -3.838 -0.924 15.858", "Sn 2.381 -2.381 15.858", "O 3.837 -3.838 15.858", "O 0.924 -0.924 12.655", "Sn 0.000 0.000 14.256", "O -1.457 -1.457 14.256", "O -3.306 -3.305 14.256", "Sn 4.762 0.000 14.256", "O 3.305 -1.457 14.256", "O 1.456 -3.305 14.256", "Sn -2.381 -2.381 15.858", "O -0.925 -3.838 15.858", "O -3.735 -0.810 19.080", "Sn 2.416 -2.369 19.102", "O 3.734 -3.951 19.080", "O 0.924 -0.924 15.858", "Sn -0.021 0.006 17.440", "O -1.450 -1.481 17.463", "O -3.362 -3.259 17.467", "Sn 4.782 -0.005 17.440", "O 3.361 -1.503 17.467", "O 1.450 -3.281 17.463", "Sn -2.416 -2.392 19.102", "O -1.005 -3.882 18.995", "O -4.180 -0.600 22.338", "Sn 4.762 -2.381 21.853", "O 4.179 -4.162 22.338", "O 1.004 -0.880 18.995", "Sn -0.118 -0.289 20.567", "O -1.377 -1.764 20.706", "O -3.527 -3.371 20.594", "Sn 4.880 0.290 20.567", "O 3.526 -1.391 20.594", "O 1.376 -2.997 20.706"]}}, "notes_on_the_results": {"doubts": ["The narrow slab's relaxation reaches its held middle, whose bonds changed by up to 1.2% and whose forces reach 0.6 eV/Å. So a thicker slab may give a lower work."]}, "run_times": ["r²SCAN relaxation of the crystal, in VASP (6 atoms): 297 s on 16 vCPUs (AMD EPYC).", "a search of cuts and their faces on the learned potential PET-MAD (30 atoms): 507 s on 16 vCPUs (AMD EPYC).", "r²SCAN relaxation of a slab, in VASP, 6 runs (30 atoms): 842 to 6,048 s each on 16 vCPUs (AMD EPYC, Intel Xeon).", "r²SCAN relaxation of a slab, from a shake, in VASP (30 atoms): 1,348 s on 16 vCPUs (AMD EPYC).", "r²SCAN single point of a slab, in VASP, 6 runs (30 atoms): 284 to 1,614 s each on 16 vCPUs (AMD EPYC, Intel Xeon).", "r²SCAN single point of the closed cell, in VASP, 2 runs (30 atoms): 252 to 327 s each on 16 vCPUs (AMD EPYC).", "r²SCAN single point of a partly opened cut, in VASP, 10 runs (30 atoms): 235 to 466 s each on 16 vCPUs (AMD EPYC, Intel Xeon).", "PBEsol relaxation of the crystal, in VASP (6 atoms): 64 s on 16 vCPUs (AMD EPYC).", "PBEsol single point of the closed cell, in VASP (30 atoms): 104 s on 16 vCPUs (Intel Xeon).", "PBEsol single point of a slab, in VASP, 2 runs (30 atoms): 317 to 405 s each on 16 vCPUs (AMD EPYC).", "PBEsol single point of a partly opened cut, in VASP (30 atoms): 160 s on 16 vCPUs (AMD EPYC).", "r²SCAN+rVV10 single point of the closed cell, in VASP (30 atoms): 228 s on 16 vCPUs (AMD EPYC).", "r²SCAN+rVV10 single point of a slab, in VASP, 2 runs (30 atoms): 464 to 514 s each on 16 vCPUs (AMD EPYC, Intel Xeon).", "r²SCAN+rVV10 single point of a partly opened cut, in VASP (30 atoms): 267 s on 16 vCPUs (Intel Xeon).", "HSE06 single point of the closed cell, in VASP (30 atoms): 8,385 s on 32 vCPUs (Intel Xeon).", "HSE06 single point of a slab, in VASP, 3 runs (30 to 60 atoms): 11,926 to 24,361 s each on 32 vCPUs (Intel Xeon).", "a search of faces in a wider cell on the learned potential PET-MAD, 4 runs (60 atoms): 1,441 to 5,177 s each on 16 vCPUs (AMD EPYC, Intel Xeon).", "r²SCAN relaxation of a slab, in VASP, 4 runs (60 atoms): 1,240 to 6,458 s each on 32 vCPUs (AMD EPYC).", "r²SCAN relaxation of a slab, from a shake, in VASP (60 atoms): 6,150 s on 32 vCPUs (AMD EPYC).", "r²SCAN single point of a slab, in VASP, 4 runs (60 atoms): 1,375 to 4,378 s each on 32 vCPUs (AMD EPYC).", "PBEsol single point of a slab, in VASP, 2 runs (60 atoms): 966 to 2,261 s each on 32 vCPUs (AMD EPYC, Intel Xeon).", "r²SCAN+rVV10 single point of a slab, in VASP, 2 runs (60 atoms): 1,501 to 12,817 s each on 32 vCPUs (AMD EPYC).", "r²SCAN phonons and stiffness of the unstrained crystal, in VASP (24 atoms): 916 s on 32 vCPUs (AMD EPYC)."]}